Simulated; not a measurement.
{"what": "One Ar atom of 50 eV hits α-cristobalite SiO₂(101) with 4.9 single silanols per nm², after adding 2.5 HCl per nm², along the normal, as an ion from a plasma would", "aimed_at": "point 1 of an evenly scattered sequence", "series": "Other records change one of the energy, the projectile, the angle, the aim and the surface.", "method": "Born–Oppenheimer dynamics on r²SCAN forces from plane-wave PAW DFT in VASP, at a cutoff of 400 eV, with the PAW files O_GW_new, Si_GW, H_GW, Cl_h and Ar_GW, the Γ point, Gaussian smearing of 0.08 eV and no dipole correction. Our script moved the atoms by velocity Verlet, with a varying time step. The slab was relaxed in r²SCAN, to forces of 0.04 eV/Å, and starts at rest, with no thermal or zero-point motion. The Ar arrives as a neutral atom with 50 eV far from the surface, and stands for an ion that has been neutralised on its way in. The atoms at the slab's back are on weak springs, with friction and a mass of at least 16 daltons, so that they take up the shock as a deep solid would. Atoms over 5.1 Å to the side of the first contact have a weaker friction, which takes up what would have spread sideways, unless the projectile has touched them or they're off their sites. Spin-polarised states are tried as atoms come loose. They're also tried every 70 steps while a bond is broken. From 138 fs on, up to 32 more trials come every four steps while a recoil of B, C, N, O, S, Se, Mo or W that has been torn from its bonds has no moment, or has come back with a high spin (when a lower one is tried), and up to 20 of them every ten steps while a bond is broken and there's no spin. A torn recoil counts as loose. If a trial's state is lower, and the atom or group that gains the moment is loose, that gets the difference back as motion, having been pulled back by too high a state. Otherwise the difference is lost. Whatever comes clear of the slab is taken out of the cell, and its energy is corrected for the rest of its way by calculating it and the slab apart. The run ends 60 fs after the last atom had 1 eV or was on its way out, or at a limit of time or steps. It goes on for up to 510 fs after the hardest collision while a halogen, or a projectile heavier than He, is driven in and most of the energy is potential, since it may then rebound. If a bond has changed, an atom other than H is over 2 Å from its place, or the slab has gained or lost an atom, it's then relaxed with its back held, which is a sudden quench.", "surface": "The slab was cut from the bulk crystal, with two sheets of tetrahedra. Its lowest layers are held at the bulk's places, and their cut bonds are capped with H. Its top was annealed with the learned potential PET-MAD-S 1.6, and r²SCAN+rVV10 then chose among several forms. The modified layer is the lowest of 8,147 structures that a search on learned potentials tried, of which r²SCAN+rVV10 in our DFT code relaxed and ranked the best. It needn't be the form that a plasma leaves. The cell is Si₃₂Cl₄O₆₄H₂₀, over 163 Å², and 11.4 Å thick. Here only 40 atoms count as its back, and the rest are free. Before the impact, as judged by distance, 2 of the cell's 4 Cl atoms are already bonded to the host (as 2 SiCl), and these molecules or ions lie loose on it: 2 H₃O and 2 Cl.", "known_errors": "This is one trajectory, and no yield or mean. The first collision changes smoothly with the aim and the energy, but what leaves and what damage stays can change wholly with a shift of a few tenths of an Å, as a real surface's vibrations would bring. The surface is undamaged, where one under a plasma is soon disordered. The electrons stay in their ground state, so an ion's neutralisation energy and any heating of the electrons are left out. Along the part of its path that lies no more than 1 Å outside the slab, Lindhard and Scharff's formula puts the projectile's loss to them at 3.5 eV (7% of its energy), which is only a rough guide for so slow an atom, and ignores the slab's gap, which should lessen it. The usual cells' sizes and frictions were tested with the learned potential NEP89 and a ZBL repulsion, on 780 impacts of Ar at 25 to 75 eV on 13 surfaces, against cells of about 800 to 1,500 atoms, which for the amorphous ones were wider but no deeper. The projectile's fate was the same in 97%, and the energy that it kept differed by a mean 0.4% of the impact's. Where either cell lost an atom off its top, both lost as many in about 70%. The counts of broken bonds differed by 28% of their mean. This sort of impact hasn't been checked against measurements.", "doubts": ["Some of these results are doubtful; see the notes after them."], "depths": "Depths count down from the host's top, which is the highest atom of its own elements in the slab at rest, outside any loose molecule, and are negative above that. Bonds are judged by distance.", "first_atoms_near_the_line_of_flight_in_r²SCAN": [{"atom": "O", "depth_Å": 0.35, "off_the_line_by_Å": 1.64, "bonded_to": "1 Si and 1 H", "its_shortest_bond_Å": 0.99, "Bader_charge_e": -1.54}, {"atom": "H", "depth_Å": 0.01, "off_the_line_by_Å": 1.97, "bonded_to": "1 O", "its_shortest_bond_Å": 0.99, "Bader_charge_e": 0.72}, {"atom": "Si", "depth_Å": 1.94, "off_the_line_by_Å": 1.74, "bonded_to": "4 O", "its_shortest_bond_Å": 1.62, "Bader_charge_e": 3.23}, {"atom": "O", "depth_Å": 2.45, "off_the_line_by_Å": 1.12, "bonded_to": "2 Si", "its_shortest_bond_Å": 1.61, "Bader_charge_e": -1.61}], "outcome_in_r²SCAN": "The Ar is still trapped at the end, and once relaxed lies 3.7 Å beneath the host's top, 2.46 Å from the nearest O. Nothing leaves within 467 fs. Once relaxed, atoms of the slab that have moved by over 1 Å: 2 Si, 2 Cl, 15 O and 11 H (the deepest began 4.0 Å beneath the host's top), of which 4 took a like atom's place. The furthest move is 7.47 Å. Bonds between its remaining atoms that are broken: 3 Si–O and 1 O–H. New ones: 4 Si–O and 1 Cl–H (1.36 to 1.93 Å).", "the_trajectory_in_r²SCAN": {"fs": 467, "steps": 400, "the_projectile's_greatest_depth_Å": 4.48, "its_closest_approaches_Å": {"H": 2.11, "O": 1.68, "Si": 1.55}, "falls_to_a_lower_electronic_state": ["0.20 eV at 77 fs"], "greatest_kinetic_energy_of_one_of_the_slab's_atoms_eV": {"Si": {"in_the_trajectory": 4.67, "from_a_head-on_collision_of_two_free_atoms": 48.48}, "O": {"in_the_trajectory": 6.22, "from_a_head-on_collision_of_two_free_atoms": 40.84}, "Cl": {"in_the_trajectory": 0.46, "from_a_head-on_collision_of_two_free_atoms": 49.82}, "H": {"in_the_trajectory": 0.94, "from_a_head-on_collision_of_two_free_atoms": 4.8}}, "where_the_energy_is_at_the_end_eV": {"the_motion_of_all_that_left": 0.0, "the_motion_of_all_that_stayed": 6.88, "potential_energy": 16.07, "taken_up_by_friction": 27.57, "lost_in_changes_of_electronic_state": 0.2, "lost_by_the_total's_error": -0.73}, "some_steps": {"columns": ["fs", "the projectile's depth, Å", "its kinetic energy, eV", "its nearest atom, Å", "the slab's kinetic energy, eV", "the potential energy, eV"], "rows": [[0.8, -3.95, 50.01, "H 3.30", 0.0, -0.01], [5.0, -3.3, 49.98, "H 2.98", 0.0, 0.01], [9.2, -2.65, 49.92, "H 2.79", 0.0, 0.05], [13.4, -2.0, 49.82, "H 2.74", 0.0, 0.14], [17.6, -1.35, 49.3, "O 2.37", 0.01, 0.64], [21.8, -0.7, 47.33, "O 2.00", 0.17, 2.44], [26.1, -0.07, 44.48, "O 1.89", 1.22, 4.24], [30.5, 0.56, 41.53, "O 2.12", 2.94, 5.43], [40.1, 1.69, 14.91, "Si 1.55", 12.88, 22.18], [49.9, 2.27, 10.41, "Si 2.12", 20.92, 18.56], [106.9, 4.43, 1.82, "O 2.04", 15.73, 28.83], [285.9, 4.04, 1.16, "O 2.58", 11.11, 18.69], [437.8, 3.82, 0.46, "O 2.66", 6.49, 16.91]]}}, "the_hardest_collision": {"about": "The step with the greatest force on the projectile, before anything had left. Its potential energy counts from the slab at rest and the projectile far away, and is a single point in each method on r²SCAN's structures.", "fs": 40.1, "depth_Å": 1.69, "nearest_atom": "Si", "distance_Å": 1.55, "r²SCAN_force_eV_per_Å": 45.8, "the_projectile's_kinetic_energy_eV": 14.91, "potential_energy_eV": {"r²SCAN": 22.18, "r²SCAN+rVV10": 21.98, "PBEsol": 21.16, "RPBE": 22.87}, "the_methods'_spread": "1.71 eV, which is 3% of the impact's energy"}, "afterwards": {"about": "The slab was relaxed in r²SCAN to forces of 0.07 eV/Å, which can leave a few tenths of an eV of strain. The lasting energy is that of this slab over the untouched slab's and the free projectile's. The other methods' are single points on r²SCAN's structures.", "lasting_energy_eV (negative is downhill)": {"r²SCAN": 11.51, "r²SCAN+rVV10": 11.37, "PBEsol": 10.63, "RPBE": 11.39}, "methods_on_its_sign": "they agree", "starting_places_with_no_like_atom_within_1_Å": "2 Si, 2 Cl, 11 O and 11 H", "the_projectile's_place": "0.74 2.61 -3.71", "the_furthest_moves_of_over_1_Å": ["H from 2.36 -1.36 1.21 to 7.54 -1.23 6.59", "O from 2.61 -1.14 2.14 to 6.64 -0.95 6.35", "H from 3.57 -1.56 2.44 to 6.53 -1.30 5.45", "O from -1.22 1.13 -2.09 to -2.27 -0.60 -4.13", "O from -2.04 -0.59 -4.00 to -3.35 -3.03 -3.69", "Si from -1.40 -0.42 -2.52 to -3.43 -1.48 -3.53", "H from 2.73 -0.11 2.10 to 4.88 -1.23 2.58", "Cl from 3.04 1.66 1.51 to 3.75 -0.58 2.20", "O from 0.06 -1.12 -2.45 to -0.85 0.88 -2.31", "H from -2.40 5.63 -0.02 to -3.30 7.44 0.26"]}, "starting_structure": {"about": "36 atoms at and beneath the first contact, relaxed in r²SCAN. All places are in Cartesian Å, with x and y from the aim, and z from the host's top. The line of flight crosses x = y = 0 at z = 5.07.", "cell": [[-2.052, 12.692, 0.0], [-12.857, 0.0, 0.0], [0.0, 0.0, 25.4]], "r²SCAN_gap_on_these_k-points_eV": 5.57, "atoms": ["H 3.57 -1.56 2.44", "O 2.61 -1.14 2.14", "H 2.73 -0.11 2.10", "Cl 3.04 1.66 1.51", "H 2.36 -1.36 1.21", "H 4.57 0.83 0.51", "H 1.85 3.06 0.45", "H -3.62 -3.31 0.42", "O -4.11 -2.58 0.00", "H 1.92 0.47 -0.01", "O 5.24 0.38 -0.08", "O 1.22 3.59 -0.10", "H -1.02 3.23 -0.14", "O 1.59 -0.40 -0.35", "O -1.92 3.19 -0.51", "O -2.39 -1.17 -1.48", "O 1.33 -4.50 -1.51", "Si -3.70 -2.11 -1.52", "Si 1.65 4.17 -1.54", "O -1.27 -4.53 -1.93", "Si 1.56 -0.78 -1.94", "O 4.13 1.92 -1.94", "Si -2.07 2.51 -1.98", "O 0.37 5.06 -2.00", "O -1.22 1.13 -2.09", "O 2.41 -2.14 -2.10", "O -3.62 2.16 -2.30", "O 0.06 -1.12 -2.45", "Si -1.40 -0.42 -2.52", "O -3.48 -3.34 -2.53", "Si 2.26 -3.69 -2.54", "O 1.88 3.01 -2.66", "O 2.18 0.38 -2.88", "Si 2.91 1.82 -3.01", "O -1.53 3.52 -3.12", "O -2.04 -0.59 -4.00"]}, "notes_on_the_results": {"doubts": ["The run reached its limit of steps at 467 fs, while an atom was still fast or loose or might rebound, so more might yet have happened."]}, "run_times": ["r²SCAN relaxation in VASP (120 atoms): 1,987 s on 32 vCPUs (AMD EPYC).", "single points of a free atom or molecule in VASP, in several spin states (r²SCAN) (1 atoms): 32 s on 16 vCPUs (AMD EPYC).", "a leg of a r²SCAN trajectory in VASP, 7 runs (121 atoms): 3,458 to 7,537 s each on 32 vCPUs (AMD EPYC, Intel Xeon).", "single points in VASP (r²SCAN, r²SCAN+rVV10, PBEsol, RPBE), 3 runs (120 to 121 atoms): 217 to 303 s each on 32 vCPUs (AMD EPYC, Intel Xeon).", "single points of a free atom or molecule in VASP, in several spin states (r²SCAN, r²SCAN+rVV10, PBEsol, RPBE) (1 atoms): 54 s on 16 vCPUs (AMD EPYC).", "r²SCAN relaxation in VASP, after an impact, 2 runs (121 atoms): 2,372 to 2,811 s each on 32 vCPUs (Intel Xeon).", "r²SCAN single point in VASP, with Bader's charges by critic2 (120 atoms): 236 s on 32 vCPUs (AMD EPYC)."]}